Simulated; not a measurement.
{"material": "Cmcm ZrSi₂(010) on P6₃/mmc InSe(0001)", "family": "metals on semiconductors and insulators", "design": {"substrate": "InSe", "film": "ZrSi2", "fit": 1}, "method": "One abrupt interface between two stoichiometric slabs in vacuum, at 0 K, with the film strained to the substrate. Each crystal was relaxed beforehand in r²SCAN+rVV10 in VASP. The learned potential PET-MAD ranked its faces and endings, and with D3 chose the arrangement, and but for a ferromagnet set the film's thinning and inner displacements and each slab's far face, which DFT holds as they are. r²SCAN+rVV10 in our DFT code (PAW, 480 eV, dipole correction) relaxed up to 6 Å on each side of the interface, and the same atoms of each slab alone, for up to three pairs of endings. The values are those of the pair with the highest work of separation less what its two cuts cost in the potential. Band edges are those of the unstrained bulk crystals in HSE06, plus any spin–orbit shift from r²SCAN in VASP, lined up by the atoms' potentials in each slab's middle, and followed to the interface along any field there.", "check_against_measurements": {"summary": "The barriers were compared with published measurements on 249 pairs, whatever face was measured and with a pair's two barriers related by its measured gap, and were 0.45 eV off for electrons and 0.53 for holes (root mean square), with the largest misses on wide gaps. Their differences between two substrates under one metal beat predicting none, though for electrons only narrowly without the gaps of over 5 eV, but those between two metals on one substrate didn't: they were 0.44 eV off against 0.38, though 70% of those measured at 0.2 eV or more had the right sign. The works were compared with those of 62 pairs, mostly from liquid drops on ceramics or glass and then raised by 28% (the median by which the solid metals' calculated surface energies exceed their liquids' measured surface tensions), and were 0.76 J/m² too high on average, most of all on nitrides, SiC and diamond, and their differences were worse than predicting none (1.04 against 0.54 J/m²). The dipole is unchecked. Where two metals' barriers were calculated to differ by 0.65 eV or more, the measured difference was typically a third of that, so a ranking of metals is the calculation's, and may not hold in real contacts. The 25 electron barriers that were calculated at 0.6 eV or less, with 1.5 eV or more for holes, were 0.5 eV too low on average. About a fifth of the library was added after this comparison: most of its magnets, ordered alloys and semimetals, every crystal of over 24 atoms, and those with Pr, Nd or a noble gas. Eleven electron barriers with those metals, seven of them Cr's, were then 0.77 eV off, or 0.43 without Cr on BN, which was 2.2 eV too low. Three more were stopped unfinished.", "properties": {"electron barrier": {"bar": "missed, with an error in a change of substrate of 0.63 eV, against a bar of 0.40 and 1.31 for predicting no change", "least_change_taken_as_resolved": "0.65 eV"}, "hole barrier": {"bar": "missed, with an error in a change of substrate of 0.80 eV, against a bar of 0.40 and 1.71 for predicting no change", "least_change_taken_as_resolved": "0.8 eV"}}, "failed": {"a barrier's change between two metals on one substrate": "an error of 0.44 eV, against a bar of 0.40 and 0.38 for predicting no change", "work of separation": "an error in a change of 1.04 J/m², against a bar of 0.45 and 0.54 for predicting no change"}}, "known_limit": "Against measurements of liquid metals on crystals with a gap, this method's works of separation did worse than predicting no change. They are those of ideal, clean faces, and can be many times the measured ones, above all on diamond, SiC and nitrides. Where a line on other endings gives only their values, their warnings weren't printed. Such an ending may have a field, charge in its bands, next to no gap or rearranged atoms, as about half of those in a test of junctions did.", "warnings": ["Nothing tests whether the two crystals would react, or whether this interface could be grown. Other faces, endings or oxygen contents can give very different values."], "caution": "Some of these results are doubtful; see the notes after them.", "substrate": {"formula": "InSe", "space_group": "P6_3/mmc", "lattice_lengths_A": [4.026, 4.026, 16.911], "face": "(0001)", "cells_in_the_ending": 1, "outer_planes_before_relaxing": "Se, In at 1.3 Å", "hse06_gap_eV": 1.12, "spin_orbit_coupling_included": true, "bare_ionisation_energy_eV": 5.69, "bare_electron_affinity_eV": 4.57}, "film": {"formula": "ZrSi2", "space_group": "Cmcm", "lattice_lengths_A": [3.682, 14.811, 3.664], "face": "(010)", "cells_in_the_ending": 1, "outer_planes_before_relaxing": "Zr, Si at 0.8 Å, Si at 2.3 Å", "bare_work_function_eV": 4.71}, "fit": "8 cells of ZrSi₂(010) on 7 of InSe(0001), with [001] along [1-100], in 98.2 Å² and 180 atoms; the film is strained by −4.3% and −4.8% in the plane and +4.4% along its normal", "values": {"electron_barrier_eV": 0.38, "hole_barrier_eV": 0.74, "work_of_separation_J_per_m2": 1.22, "shortest_distance_across_A": 2.71, "interface_dipole_eV": -0.24}, "standard_errors": {}, "definitions": {"electron_barrier_eV": "The substrate's conduction edge less the Fermi level.", "hole_barrier_eV": "The Fermi level less the substrate's valence edge.", "work_of_separation_J_per_m2": "The energy to part the interface into two relaxed slabs, with the film still strained.", "shortest_distance_across_A": "The shortest distance between an atom of the substrate and one of the film.", "interface_dipole_eV": "How far joining raises the film's levels against the substrate's, from where a common vacuum level puts them."}, "search": ["the learned potential PET-MAD, with D3's dispersion, relaxed 30 placings of 3 pairs of endings, and has a work of separation of 1.57 J/m² for this one", "InSe ends, before relaxing and in one cell of its face, in Se, In at 1.3 Å", "ZrSi₂ ends, before relaxing and in one cell of its face, in Zr, Si at 0.8 Å, Si at 2.3 Å"], "other_endings": ["in the same DFT with ZrSi₂ ending in Si, Zr at 0.8 Å, Si₂ at 2.9 Å, which ranks 0.73 J/m² behind: electron barrier −0.25 eV, hole barrier 1.37 eV, dipole +0.16 eV and work of separation 0.37 J/m²", "in the same DFT with ZrSi₂ ending in Si₂, Zr at 2.1 Å, Si at 2.9 Å, which ranks 0.89 J/m² behind: electron barrier 0.57 eV, hole barrier 0.56 eV, dipole +0.26 eV and work of separation 0.34 J/m²"], "bonding": "shortest distance across 2.71 Å (Si–Se, the film's atom first); contacts within 1.17 times their covalent radii and 0.7 Å of both atoms' shortest: Zr–Se 16.3 per nm² at 2.80–3.00 Å", "structure": {"cell_A": [[0.0, 6.973, 0.0], [-14.09, -3.486, 0.0], [0.0, 0.0, 51.2]], "symbols": "Se In In Se Se In In Se Se In In Se Se In In Se Se In In Se Se In In Se Se In In Se Se In In Se Se In In Se Se In In Se Se In In Se Se In In Se Se In In Se Se In In Se Se In In Se Se In In Se Se In In Se Se In In Se Se In In Se Se In In Se Se In In Se Si Si Zr Si Si Zr Si Si Zr Si Si Zr Si Si Zr Si Si Zr Si Si Zr Si Si Zr Si Si Zr Si Si Zr Si Si Zr Si Si Zr Si Si Zr Si Si Zr Si Si Zr Si Si Zr Si Si Zr Si Si Zr Si Si Zr Si Si Zr Si Si Zr Si Si Zr Si Si Zr Si Si Zr Si Si Zr Si Si Zr Si Si Zr Si Si Zr Si Si Zr Si Si Zr Si Si Zr Si Si Zr", "substrate_atoms": 84, "positions_from_the_learned_potential_A": [[-12.07, 2.33, 6.68], [-10.06, 1.17, 7.95], [-10.06, 1.16, 10.74], [-12.08, 2.32, 12.01], [-10.06, 1.16, 15.14], [-12.08, 2.32, 16.41], [-12.08, 2.32, 19.2], [-10.06, 1.16, 20.47], [-12.08, 2.32, 23.6], [-10.02, 1.11, 24.96], [-9.58, 2.91, 27.21], [-12.37, 2.56, 29.25], [-8.04, 2.33, 6.68], [-6.03, 1.17, 7.95], [-6.04, 1.16, 10.74], [-8.05, 2.32, 12.01], [-6.04, 1.16, 15.14], [-8.05, 2.32, 16.41], [-8.05, 2.32, 19.2], [-6.04, 1.16, 20.47], [-8.05, 2.32, 23.6], [-6.09, 1.11, 24.96], [-6.46, 2.88, 27.23], [-8.05, 2.52, 29.67], [-10.06, -1.16, 6.68], [-8.05, 4.66, 7.95], [-8.05, 4.65, 10.74], [-10.06, -1.16, 12.01], [-8.05, 4.65, 15.14], [-10.06, -1.16, 16.41], [-10.06, -1.16, 19.2], [-8.05, 4.65, 20.47], [-10.06, -1.16, 23.6], [-8.05, 4.63, 24.92], [-8.05, -0.33, 27.16], [-9.88, -0.93, 29.16], [-4.02, 2.33, 6.68], [-2.01, 1.17, 7.95], [-2.01, 1.16, 10.74], [-4.03, 2.32, 12.01], [-2.01, 1.16, 15.14], [-4.03, 2.32, 16.41], [-4.03, 2.32, 19.2], [-2.01, 1.16, 20.47], [-4.03, 2.32, 23.6], [-2.02, 1.17, 24.82], [-1.89, 1.5, 27.65], [-3.72, 2.55, 29.24], [-6.03, -1.16, 6.68], [-4.02, 4.66, 7.95], [-4.03, 4.65, 10.74], [-6.04, -1.16, 12.01], [-4.03, 4.65, 15.14], [-6.04, -1.16, 16.41], [-6.04, -1.16, 19.2], [-4.03, 4.65, 20.47], [-6.04, -1.16, 23.6], [-4.04, 4.66, 24.83], [-4.33, 4.96, 27.63], [-6.22, -0.92, 29.17], [-14.08, -1.16, 6.68], [-12.07, -2.32, 7.95], [-12.08, -2.32, 10.74], [0.0, 2.32, 12.01], [-12.08, -2.32, 15.14], [0.0, 2.32, 16.41], [0.0, 2.32, 19.2], [-12.08, -2.32, 20.47], [0.0, 2.32, 23.6], [-12.06, -2.32, 24.83], [-11.76, -2.05, 27.63], [-13.81, -0.97, 29.04], [-2.01, 5.82, 6.68], [-14.08, 1.17, 7.95], [0.0, 4.65, 10.74], [-2.01, 5.81, 12.01], [0.0, 4.65, 15.14], [-2.01, 5.81, 16.41], [-2.01, 5.81, 19.2], [0.0, 4.65, 20.47], [-2.01, 5.81, 23.6], [-14.08, 1.17, 24.82], [-0.09, 4.98, 27.64], [-2.27, 6.01, 29.04], [-8.06, 4.29, 44.52], [-9.82, 2.55, 44.52], [-8.06, 2.55, 42.28], [-9.82, 4.29, 41.44], [-6.3, 2.55, 39.89], [-8.06, 4.29, 38.98], [-6.3, 4.29, 36.8], [-8.06, 2.55, 36.79], [-9.85, 2.55, 34.64], [-8.06, 4.31, 33.84], [-8.06, 2.54, 32.42], [-6.39, 4.27, 31.34], [-4.53, 4.29, 44.52], [-6.3, 2.55, 44.52], [-4.54, 2.55, 42.28], [-6.3, 4.29, 41.44], [-2.78, 2.55, 39.89], [-4.54, 4.29, 38.98], [-2.77, 4.29, 36.8], [-4.54, 2.55, 36.79], [-6.27, 2.55, 34.63], [-4.53, 4.3, 33.66], [-4.57, 2.56, 32.15], [-2.78, 4.28, 31.29], [-1.01, 4.29, 44.52], [-2.77, 2.55, 44.52], [-1.01, 2.55, 42.28], [-2.78, 4.29, 41.44], [-13.34, -0.94, 39.89], [-1.01, 4.29, 38.98], [-13.34, 0.8, 36.8], [-1.01, 2.55, 36.79], [-2.77, 2.55, 34.61], [-1.02, 4.29, 33.66], [-1.03, 2.54, 32.12], [-13.32, 0.8, 31.31], [-11.58, 0.81, 44.52], [-13.34, -0.94, 44.52], [-11.58, -0.94, 42.28], [-13.34, 0.81, 41.44], [-9.82, -0.94, 39.89], [-11.58, 0.8, 38.98], [-9.82, 0.8, 36.8], [-11.58, -0.94, 36.79], [-13.35, -0.94, 34.61], [-11.59, 0.79, 33.66], [-11.57, -0.94, 32.09], [-9.76, 0.83, 31.33], [-8.06, 0.81, 44.52], [-9.82, -0.94, 44.52], [-8.06, -0.94, 42.28], [-9.82, 0.81, 41.44], [-6.3, -0.94, 39.89], [-8.06, 0.8, 38.98], [-6.3, 0.8, 36.8], [-8.06, -0.94, 36.79], [-9.85, -0.94, 34.63], [-8.06, 0.78, 33.86], [-8.06, -0.92, 32.27], [-6.36, 0.82, 31.34], [-4.53, 0.81, 44.52], [-6.3, -0.94, 44.52], [-4.54, -0.94, 42.28], [-6.3, 0.81, 41.44], [-2.78, 6.03, 39.89], [-4.54, 0.8, 38.98], [-2.77, 0.8, 36.8], [-4.54, -0.94, 36.79], [-6.27, -0.94, 34.63], [-4.53, 0.8, 33.65], [-4.54, -0.95, 32.09], [-2.79, 0.8, 31.3], [-1.01, 0.81, 44.52], [-2.77, 6.03, 44.52], [-1.01, 6.04, 42.28], [-2.78, 0.81, 41.44], [-13.34, 2.55, 39.89], [-1.01, 0.8, 38.98], [-13.34, -2.68, 36.8], [-1.01, 6.03, 36.79], [-2.77, 6.03, 34.61], [-1.02, 0.8, 33.67], [-1.0, 6.03, 32.12], [-13.33, -2.69, 31.29], [-11.58, -2.68, 44.52], [-13.34, 2.55, 44.52], [-11.58, 2.55, 42.28], [-13.34, -2.68, 41.44], [-9.82, 2.55, 39.89], [-11.58, -2.68, 38.98], [-9.82, 4.29, 36.8], [-11.58, 2.55, 36.79], [-13.34, 2.55, 34.61], [-11.59, -2.67, 33.66], [-11.54, 2.55, 32.16], [-9.73, 4.27, 31.33]], "relaxed_positions_A": [[-12.07, 2.33, 6.68], [-10.06, 1.17, 7.95], [-10.06, 1.16, 10.74], [-12.08, 2.32, 12.01], [-10.06, 1.16, 15.14], [-12.08, 2.32, 16.41], [-12.08, 2.32, 19.2], [-10.06, 1.16, 20.47], [-12.08, 2.32, 23.6], [-10.04, 1.1, 24.96], [-9.57, 2.86, 27.19], [-12.39, 2.54, 29.26], [-8.04, 2.33, 6.68], [-6.03, 1.17, 7.95], [-6.04, 1.16, 10.74], [-8.05, 2.32, 12.01], [-6.04, 1.16, 15.14], [-8.05, 2.32, 16.41], [-8.05, 2.32, 19.2], [-6.04, 1.16, 20.47], [-8.05, 2.32, 23.6], [-6.06, 1.1, 24.96], [-6.52, 2.87, 27.19], [-8.06, 2.57, 29.69], [-10.06, -1.16, 6.68], [-8.05, 4.66, 7.95], [-8.05, 4.65, 10.74], [-10.06, -1.16, 12.01], [-8.05, 4.65, 15.14], [-10.06, -1.16, 16.41], [-10.06, -1.16, 19.2], [-8.05, 4.65, 20.47], [-10.06, -1.16, 23.6], [-8.05, 4.63, 24.97], [-8.05, -0.32, 27.16], [-9.89, -0.91, 29.17], [-4.02, 2.33, 6.68], [-2.01, 1.17, 7.95], [-2.01, 1.16, 10.74], [-4.03, 2.32, 12.01], [-2.01, 1.16, 15.14], [-4.03, 2.32, 16.41], [-4.03, 2.32, 19.2], [-2.01, 1.16, 20.47], [-4.03, 2.32, 23.6], [-2.02, 1.17, 24.82], [-1.93, 1.49, 27.64], [-3.72, 2.54, 29.25], [-6.03, -1.16, 6.68], [-4.02, 4.66, 7.95], [-4.03, 4.65, 10.74], [-6.04, -1.16, 12.01], [-4.03, 4.65, 15.14], [-6.04, -1.16, 16.41], [-6.04, -1.16, 19.2], [-4.03, 4.65, 20.47], [-6.04, -1.16, 23.6], [-4.03, 4.66, 24.81], [-4.39, 4.9, 27.58], [-6.21, -0.91, 29.17], [-14.08, -1.16, 6.68], [-12.07, -2.32, 7.95], [-12.08, -2.32, 10.74], [0.0, 2.32, 12.01], [-12.08, -2.32, 15.14], [0.0, 2.32, 16.41], [0.0, 2.32, 19.2], [-12.08, -2.32, 20.47], [0.0, 2.32, 23.6], [-12.08, -2.31, 24.82], [-11.71, -2.09, 27.59], [-13.82, -1.0, 28.98], [-2.01, 5.82, 6.68], [-14.08, 1.17, 7.95], [0.0, 4.65, 10.74], [-2.01, 5.81, 12.01], [0.0, 4.65, 15.14], [-2.01, 5.81, 16.41], [-2.01, 5.81, 19.2], [0.0, 4.65, 20.47], [-2.01, 5.81, 23.6], [-14.08, 1.17, 24.82], [-0.08, 4.97, 27.64], [-2.28, 5.97, 28.98], [-8.05, 4.31, 44.57], [-9.82, 2.56, 44.57], [-8.06, 2.56, 42.33], [-9.82, 4.31, 41.49], [-6.3, 2.56, 39.94], [-8.06, 4.3, 39.03], [-6.29, 4.3, 36.85], [-8.06, 2.56, 36.84], [-9.84, 2.56, 34.67], [-8.06, 4.33, 33.83], [-8.06, 2.56, 32.4], [-6.37, 4.31, 31.36], [-4.53, 4.31, 44.57], [-6.29, 2.56, 44.57], [-4.53, 2.56, 42.33], [-6.3, 4.31, 41.49], [-2.77, 2.56, 39.94], [-4.53, 4.3, 39.03], [-2.77, 4.3, 36.85], [-4.53, 2.56, 36.84], [-6.27, 2.56, 34.67], [-4.52, 4.31, 33.69], [-4.57, 2.57, 32.16], [-2.79, 4.29, 31.31], [-1.01, 4.31, 44.57], [-2.77, 2.56, 44.57], [-1.01, 2.56, 42.33], [-2.77, 4.31, 41.49], [-13.34, -0.93, 39.94], [-1.01, 4.3, 39.03], [-13.34, 0.82, 36.85], [-1.01, 2.56, 36.84], [-2.77, 2.56, 34.64], [-1.01, 4.3, 33.67], [-1.02, 2.56, 32.12], [-13.32, 0.82, 31.31], [-11.58, 0.82, 44.57], [-13.34, -0.93, 44.57], [-11.58, -0.92, 42.33], [-13.34, 0.82, 41.49], [-9.82, -0.93, 39.94], [-11.58, 0.82, 39.03], [-9.82, 0.82, 36.85], [-11.58, -0.93, 36.84], [-13.35, -0.93, 34.64], [-11.59, 0.81, 33.68], [-11.57, -0.93, 32.12], [-9.77, 0.83, 31.35], [-8.05, 0.82, 44.57], [-9.82, -0.93, 44.57], [-8.06, -0.92, 42.33], [-9.82, 0.82, 41.49], [-6.3, -0.93, 39.94], [-8.06, 0.82, 39.03], [-6.29, 0.82, 36.85], [-8.06, -0.93, 36.84], [-9.84, -0.93, 34.66], [-8.06, 0.8, 33.86], [-8.06, -0.91, 32.27], [-6.35, 0.83, 31.35], [-4.53, 0.82, 44.57], [-6.29, -0.93, 44.57], [-4.53, -0.92, 42.33], [-6.3, 0.82, 41.49], [-2.77, 6.05, 39.94], [-4.53, 0.82, 39.03], [-2.77, 0.82, 36.85], [-4.53, -0.93, 36.84], [-6.27, -0.93, 34.66], [-4.53, 0.81, 33.68], [-4.54, -0.93, 32.12], [-2.79, 0.82, 31.31], [-1.01, 0.82, 44.57], [-2.77, 6.05, 44.57], [-1.01, 6.05, 42.33], [-2.77, 0.82, 41.49], [-13.34, 2.56, 39.94], [-1.01, 0.82, 39.03], [-13.34, -2.67, 36.85], [-1.01, 6.04, 36.84], [-2.76, 6.04, 34.64], [-1.01, 0.81, 33.67], [-1.01, 6.04, 32.12], [-13.32, -2.68, 31.31], [-11.58, -2.67, 44.57], [-13.34, 2.56, 44.57], [-11.58, 2.56, 42.33], [-13.34, -2.67, 41.49], [-9.82, 2.56, 39.94], [-11.58, -2.67, 39.03], [-9.82, 4.3, 36.85], [-11.58, 2.56, 36.84], [-13.34, 2.56, 34.64], [-11.59, -2.66, 33.69], [-11.54, 2.57, 32.17], [-9.74, 4.31, 31.36]], "largest_force_eV_per_A": 0.035}, "notes_on_the_results": {"warnings": ["The interface has rearranged, moving an atom of In in InSe by 2.1 Å. The work includes that, and another search could end elsewhere."]}, "run_times": ["structure search with the learned potential PET-MAD and D3 (180 atoms): 273 s on 16 vCPUs (AMD EPYC).", "r²SCAN+rVV10 potentials and edges of a bulk crystal in our DFT code (8 atoms): 8 s on 16 vCPUs (Intel Xeon).", "HSE06 band edges of a bulk crystal in our DFT code (8 atoms): 14 s on 16 vCPUs (Intel Xeon).", "r²SCAN+rVV10 relaxation of a slab in our DFT code, 8 runs (84 to 180 atoms): 87 to 1,547 s each on 16 vCPUs (AMD EPYC, Intel Xeon).", "r²SCAN+rVV10 single point of a slab in our DFT code, 3 runs (180 atoms): 208 to 249 s each on 60 vCPUs (AMD EPYC).", "r²SCAN+rVV10 single point of a slab in our DFT code, 4 runs (84 to 96 atoms): 52 to 113 s each on 16 vCPUs (AMD EPYC)."]}